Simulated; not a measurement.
{"material": "Pmmn Cu₃Al(100) on F-43m ZnSe(110)", "family": "metals on semiconductors and insulators", "design": {"substrate": "ZnSe", "film": "Cu3Al", "fit": 1}, "method": "One abrupt interface between two stoichiometric slabs in vacuum, at 0 K, with the film strained to the substrate. Indices are on the axes of each space group's standard setting. Each crystal was relaxed beforehand in r²SCAN+rVV10 in VASP. The learned potential PET-MAD ranked its faces and endings, and with D3 chose the arrangement, and but for magnetic metals and some other magnets set the film's thinning and inner displacements and each slab's far face, which DFT holds as they are. r²SCAN+rVV10 in our DFT code (PAW, 480 eV, dipole correction) relaxed up to 6 Å on each side of the interface, and the same atoms of each slab alone, for up to three pairs of endings. The values are those of the pair with the highest work of separation less the cost of its two cuts, which is the potential's less what the bare slabs gain in DFT. Band edges are those of the unstrained bulk crystals in HSE06, plus any spin–orbit shift from r²SCAN in VASP, lined up by the atoms' potentials in each slab's middle, and followed to the interface along any field there.", "check_against_measurements": {"summary": "The barriers were compared with published measurements on 249 pairs, whatever face was measured and with a pair's two barriers related by its measured gap, and were 0.45 eV off for electrons and 0.53 for holes (root mean square), with the largest misses on wide gaps. Their differences between two substrates under one metal beat predicting none, though for electrons only narrowly without the gaps of over 5 eV, but those between two metals on one substrate didn't: they were 0.44 eV off against 0.38, though 70% of those measured at 0.2 eV or more had the right sign. The works were compared with those of 62 pairs, mostly from liquid drops on ceramics or glass and then raised by 28% (the median by which the solid metals' calculated surface energies exceed their liquids' measured surface tensions), and were 0.76 J/m² too high on average, most of all on nitrides, SiC and diamond, and their differences were worse than predicting none (1.04 against 0.54 J/m²). The dipole is unchecked. Where two metals' barriers were calculated to differ by 0.65 eV or more, the measured difference was typically a third of that, so a ranking of metals is the calculation's, and may not hold in real contacts. The 25 electron barriers that were calculated at 0.6 eV or less, with 1.5 eV or more for holes, were 0.5 eV too low on average. About a fifth of the library was added after this comparison: most of its magnets, ordered alloys and semimetals, every crystal of over 24 atoms, and those with Pr, Nd or a noble gas. Eleven electron barriers with those metals, seven of them Cr's, were then 0.77 eV off, or 0.43 without Cr on BN, which was 2.2 eV too low. Three more were stopped unfinished.", "properties": {"electron barrier": {"bar": "missed, with an error in a change of substrate of 0.63 eV, against a bar of 0.40 and 1.31 for predicting no change", "least_change_taken_as_resolved": "0.65 eV"}, "hole barrier": {"bar": "missed, with an error in a change of substrate of 0.80 eV, against a bar of 0.40 and 1.71 for predicting no change", "least_change_taken_as_resolved": "0.8 eV"}}, "failed": {"a barrier's change between two metals on one substrate": "an error of 0.44 eV, against a bar of 0.40 and 0.38 for predicting no change", "work of separation": "an error in a change of 1.04 J/m², against a bar of 0.45 and 0.54 for predicting no change"}}, "known_limit": "Against measurements of liquid metals on crystals with a gap, this method's works of separation did worse than predicting no change. They are those of ideal, clean faces, and can be many times the measured ones, above all on diamond, SiC and nitrides. Our DFT code often warns that a k-mesh, which is shifted off Γ, lacks the crystal's symmetry. For 107 bulk crystals with that warning, the HSE06 gaps were within 0.1 eV of VASP's. Its effect on the slabs is untested.", "warnings": ["Nothing tests how far the two crystals would react in time, or whether this interface could be grown. Other faces, endings or oxygen contents can give very different values."], "substrate": {"formula": "ZnSe", "space_group": "F-43m", "lattice_lengths_A": [5.645, 5.645, 5.645], "face": "(110)", "cells_in_the_ending": 1, "outer_planes_before_relaxing": "ZnSe, ZnSe at 2.0 Å", "on_the_relaxed_bare_face": "each element's outermost atom lies at a depth of 0.0 Å for Se and 0.6 Å for Zn", "hse06_gap_eV": 2.34, "r2scan_rvv10_gap_without_spin_orbit_coupling_eV": 1.87, "spin_orbit_coupling_included": true, "bare_ionisation_energy_eV": 6.18, "bare_electron_affinity_eV": 3.83}, "film": {"formula": "Cu3Al", "space_group": "Pmmn", "lattice_lengths_A": [4.175, 5.096, 4.498], "face": "(100)", "cells_in_the_ending": 1, "outer_planes_before_relaxing": "Cu₃Al, Cu₃Al at 2.1 Å", "on_the_relaxed_bare_face": "each element's outermost atom lies at a depth of 0.0 Å for Al and 0.1 Å for Cu", "note": "The lattice lengths are the unstrained crystal's, and the bare levels the strained film's.", "bare_work_function_eV": 4.94}, "fit": "4 cells of Cu₃Al(100) on 4 of ZnSe(110), with [01-1] along [1-1-2], in 90.1 Å² and 176 atoms; the film is strained by +2.5% and −4.2% in the plane and +0.5% along its normal", "values": {"electron_barrier_eV": 0.78, "hole_barrier_eV": 1.57, "work_of_separation_J_per_m2": 0.92, "shortest_distance_across_A": 2.37, "interface_dipole_eV": 0.33}, "standard_errors": {}, "definitions": {"electron_barrier_eV": "The substrate's conduction edge less the Fermi level.", "hole_barrier_eV": "The Fermi level less the substrate's valence edge.", "work_of_separation_J_per_m2": "The energy to part the interface into two relaxed slabs, with the film still strained.", "shortest_distance_across_A": "The shortest distance between an atom of the substrate and one of the film.", "interface_dipole_eV": "How far joining raises the film's levels against the substrate's, from where a common vacuum level puts them."}, "search": ["the learned potential PET-MAD, with D3's dispersion, relaxed 32 placings, and has a work of separation of 1.16 J/m² for this one", "ZnSe ends, before relaxing and in one cell of its face, in ZnSe, ZnSe at 2.0 Å", "Cu₃Al ends, before relaxing and in one cell of its face, in Cu₃Al, Cu₃Al at 2.1 Å"], "other_endings": [], "bonding": "shortest distance across 2.37 Å (Cu–Zn, the film's atom first); contacts within 1.17 times their covalent radii and 0.7 Å of both atoms' shortest: Cu–Zn 11.1 per nm² at 2.37–2.97 Å, Cu–Se 6.7 per nm² at 2.42–2.68 Å, Al–Se 2.2 per nm² at 2.61–2.81 Å, Al–Zn 2.2 per nm² at 2.63–2.71 Å", "structure": {"cell_A": [[3.991, 5.645, 0.0], [-11.974, 5.645, 0.0], [0.0, 0.0, 44.8]], "symbols": "Zn Se Zn Se Zn Se Zn Se Zn Se Zn Se Zn Se Zn Se Zn Se Zn Se Zn Se Zn Se Zn Se Zn Se Zn Se Zn Se Zn Se Zn Se Zn Se Zn Se Zn Se Zn Se Zn Se Zn Se Zn Se Zn Se Zn Se Zn Se Zn Se Zn Se Zn Se Zn Se Zn Se Zn Se Zn Se Zn Se Zn Se Zn Se Zn Se Zn Se Cu Cu Cu Al Cu Cu Cu Al Cu Cu Cu Al Cu Cu Cu Al Cu Cu Cu Al Cu Cu Cu Al Cu Cu Cu Al Cu Cu Cu Al Cu Cu Cu Al Cu Cu Cu Al Cu Cu Cu Al Cu Cu Cu Al Cu Cu Cu Al Cu Cu Cu Al Cu Cu Cu Al Cu Cu Cu Al Cu Cu Cu Al Cu Cu Cu Al Cu Cu Cu Al Cu Cu Cu Al Cu Cu Cu Al Cu Cu Cu Al Cu Cu Cu Al Cu Cu Cu Al", "substrate_atoms": 80, "positions_from_the_learned_potential_A": [[-5.99, 8.88, 7.65], [-7.99, 4.36, 7.01], [-7.98, 5.63, 9.08], [-5.99, 7.05, 9.18], [-5.99, 8.48, 11.18], [-7.98, 9.9, 11.14], [-7.98, 5.64, 13.15], [-5.99, 7.06, 13.15], [-5.99, 8.47, 15.15], [-7.98, 9.88, 15.15], [-7.98, 5.64, 17.14], [-5.99, 7.06, 17.14], [-5.99, 8.47, 19.14], [-7.98, 9.88, 19.14], [-7.95, 5.65, 21.13], [-5.95, 7.07, 21.15], [-5.9, 8.52, 23.1], [-7.99, 9.76, 23.06], [-8.03, 5.76, 25.28], [-5.78, 7.08, 25.08], [-5.99, 3.24, 7.65], [-3.99, 4.36, 7.01], [-3.99, 5.63, 9.08], [-2.0, 7.05, 9.18], [-5.99, 2.83, 11.18], [-7.98, 4.25, 11.14], [-3.99, 5.64, 13.15], [-2.0, 7.06, 13.15], [-2.0, 8.47, 15.15], [-7.98, 4.23, 15.15], [-3.99, 5.64, 17.14], [-2.0, 7.06, 17.14], [-5.99, 2.82, 19.14], [-7.98, 4.23, 19.14], [-3.97, 5.67, 21.11], [-2.01, 7.11, 21.19], [-6.0, 2.93, 23.15], [-7.97, 4.37, 23.24], [-3.78, 5.37, 25.23], [-1.87, 7.09, 25.14], [1.99, 3.24, 7.65], [-7.99, 10.0, 7.01], [-7.98, 11.28, 9.08], [-9.98, 7.05, 9.18], [2.0, 2.83, 11.18], [0.0, 4.25, 11.14], [0.0, 0.0, 13.15], [-9.98, 7.06, 13.15], [2.0, 2.82, 15.15], [0.0, 4.23, 15.15], [0.0, 0.0, 17.14], [-9.98, 7.06, 17.14], [2.0, 2.82, 19.14], [0.0, 4.23, 19.14], [-7.99, 11.27, 21.12], [-9.98, 7.01, 21.1], [1.96, 2.8, 23.03], [-0.04, 4.18, 23.05], [-8.24, 10.77, 25.2], [-10.3, 7.03, 25.01], [-2.0, 3.24, 7.65], [-0.0, 4.36, 7.01], [0.0, 5.63, 9.08], [-2.0, 1.41, 9.18], [-1.99, 2.83, 11.18], [-3.99, 4.25, 11.14], [0.0, 5.64, 13.15], [-2.0, 1.41, 13.15], [-2.0, 2.82, 15.15], [-3.99, 4.23, 15.15], [0.0, 5.64, 17.14], [-2.0, 1.41, 17.14], [-2.0, 2.82, 19.14], [-3.99, 4.23, 19.14], [-0.04, 5.67, 21.11], [-2.01, 1.37, 21.1], [-2.02, 2.78, 23.05], [-3.95, 4.24, 23.12], [0.08, 5.29, 25.16], [-2.02, 1.28, 24.98], [-10.47, 5.58, 37.68], [1.25, 6.64, 37.69], [-0.24, 1.7, 37.7], [3.0, 4.87, 37.79], [-1.69, 1.99, 35.6], [1.56, 5.16, 35.61], [0.04, 0.22, 35.6], [0.8, 2.68, 35.62], [-10.47, 5.57, 33.53], [1.25, 6.62, 33.53], [-0.24, 1.68, 33.53], [3.0, 4.87, 33.53], [-1.69, 1.99, 31.43], [1.56, 5.18, 31.47], [0.05, 0.25, 31.45], [0.81, 2.68, 31.43], [-10.45, 5.58, 29.41], [1.28, 6.63, 29.35], [-0.22, 1.74, 29.3], [3.0, 4.88, 29.42], [-1.67, 2.02, 27.25], [1.56, 5.14, 27.25], [0.08, 0.22, 27.44], [0.85, 2.74, 27.1], [-4.48, 2.76, 37.68], [-4.73, 9.47, 37.69], [-6.23, 4.52, 37.7], [-2.98, 7.7, 37.79], [-7.68, 4.81, 35.6], [-4.43, 7.98, 35.61], [-5.95, 3.04, 35.6], [-5.19, 5.5, 35.62], [-4.49, 2.75, 33.53], [-4.74, 9.45, 33.53], [-6.23, 4.51, 33.53], [-2.99, 7.69, 33.53], [-7.7, 4.79, 31.46], [-4.45, 7.96, 31.45], [-5.94, 3.03, 31.45], [-5.2, 5.5, 31.47], [-4.49, 2.76, 29.32], [-4.77, 9.4, 29.42], [-6.25, 4.46, 29.41], [-3.01, 7.69, 29.33], [-7.72, 4.69, 27.41], [-4.52, 7.93, 27.25], [-5.97, 2.97, 27.15], [-5.26, 5.38, 27.37], [-5.48, 6.99, 37.68], [-9.72, 8.06, 37.69], [-7.23, 8.75, 37.7], [-7.97, 6.29, 37.79], [-8.68, 9.04, 35.6], [-9.42, 6.57, 35.61], [-6.95, 7.27, 35.6], [-6.18, 9.74, 35.62], [-5.48, 6.98, 33.53], [-9.73, 8.03, 33.53], [-7.23, 8.74, 33.53], [-7.98, 6.28, 33.53], [-8.69, 9.03, 31.44], [-9.42, 6.58, 31.45], [-6.94, 7.28, 31.45], [-6.21, 9.74, 31.46], [-5.51, 6.94, 29.37], [-9.72, 8.06, 29.28], [-7.23, 8.72, 29.35], [-7.98, 6.28, 29.38], [-8.62, 9.13, 27.24], [-9.38, 6.56, 27.29], [-6.96, 7.24, 27.27], [-6.19, 9.76, 27.3], [0.51, 4.17, 37.68], [-3.74, 5.23, 37.69], [-1.24, 5.93, 37.7], [-1.99, 3.46, 37.79], [-2.69, 6.22, 35.6], [-3.43, 3.75, 35.61], [-0.96, 4.45, 35.6], [-0.2, 6.91, 35.62], [0.5, 4.16, 33.53], [-3.74, 5.21, 33.53], [-1.24, 5.92, 33.53], [-1.99, 3.46, 33.53], [-2.69, 6.22, 31.46], [-3.44, 3.74, 31.44], [-0.96, 4.46, 31.45], [-0.19, 6.92, 31.43], [0.52, 4.19, 29.42], [-3.75, 5.22, 29.44], [-1.25, 5.92, 29.37], [-2.0, 3.47, 29.33], [-2.75, 6.13, 27.36], [-3.47, 3.76, 27.22], [-0.88, 4.44, 27.3], [-0.19, 6.92, 27.34]], "relaxed_positions_A": [[-5.99, 8.88, 7.65], [-7.99, 4.36, 7.01], [-7.98, 5.63, 9.08], [-5.99, 7.05, 9.18], [-5.99, 8.48, 11.18], [-7.98, 9.9, 11.14], [-7.98, 5.64, 13.15], [-5.99, 7.06, 13.15], [-5.99, 8.47, 15.15], [-7.98, 9.88, 15.15], [-7.98, 5.64, 17.14], [-5.99, 7.06, 17.14], [-5.99, 8.47, 19.14], [-7.98, 9.88, 19.14], [-7.95, 5.66, 21.14], [-5.96, 7.08, 21.14], [-5.9, 8.54, 23.1], [-8.01, 9.76, 23.07], [-8.01, 5.76, 25.3], [-5.77, 7.09, 25.07], [-5.99, 3.24, 7.65], [-3.99, 4.36, 7.01], [-3.99, 5.63, 9.08], [-2.0, 7.05, 9.18], [-5.99, 2.83, 11.18], [-7.98, 4.25, 11.14], [-3.99, 5.64, 13.15], [-2.0, 7.06, 13.15], [-2.0, 8.47, 15.15], [-7.98, 4.23, 15.15], [-3.99, 5.64, 17.14], [-2.0, 7.06, 17.14], [-5.99, 2.82, 19.14], [-7.98, 4.23, 19.14], [-3.97, 5.68, 21.11], [-2.01, 7.12, 21.18], [-6.01, 2.95, 23.15], [-7.97, 4.39, 23.23], [-3.77, 5.35, 25.23], [-1.88, 7.11, 25.13], [1.99, 3.24, 7.65], [-7.99, 10.0, 7.01], [-7.98, 11.28, 9.08], [-9.98, 7.05, 9.18], [2.0, 2.83, 11.18], [0.0, 4.25, 11.14], [0.0, 0.0, 13.15], [-9.98, 7.06, 13.15], [2.0, 2.82, 15.15], [0.0, 4.23, 15.15], [0.0, 0.0, 17.14], [-9.98, 7.06, 17.14], [2.0, 2.82, 19.14], [0.0, 4.23, 19.14], [-8.0, 11.26, 21.14], [-9.99, 7.0, 21.09], [1.94, 2.79, 23.03], [-0.04, 4.2, 23.05], [-8.29, 10.78, 25.23], [-10.32, 7.02, 25.01], [-2.0, 3.24, 7.65], [-0.0, 4.36, 7.01], [0.0, 5.63, 9.08], [-2.0, 1.41, 9.18], [-1.99, 2.83, 11.18], [-3.99, 4.25, 11.14], [0.0, 5.64, 13.15], [-2.0, 1.41, 13.15], [-2.0, 2.82, 15.15], [-3.99, 4.23, 15.15], [0.0, 5.64, 17.14], [-2.0, 1.41, 17.14], [-2.0, 2.82, 19.14], [-3.99, 4.23, 19.14], [-0.04, 5.68, 21.12], [-2.01, 1.37, 21.08], [-2.01, 2.79, 23.04], [-3.95, 4.25, 23.1], [0.08, 5.31, 25.19], [-2.04, 1.31, 24.95], [-10.46, 5.56, 37.74], [1.26, 6.62, 37.75], [-0.23, 1.67, 37.76], [3.01, 4.85, 37.84], [-1.69, 1.96, 35.66], [1.57, 5.13, 35.67], [0.05, 0.19, 35.66], [0.81, 2.65, 35.67], [-10.46, 5.54, 33.59], [1.26, 6.6, 33.59], [-0.23, 1.66, 33.59], [3.01, 4.84, 33.59], [-1.68, 1.96, 31.46], [1.57, 5.16, 31.52], [0.06, 0.23, 31.5], [0.8, 2.67, 31.48], [-10.45, 5.58, 29.43], [1.29, 6.62, 29.38], [-0.2, 1.74, 29.32], [3.01, 4.87, 29.46], [-1.68, 2.02, 27.24], [1.56, 5.11, 27.3], [0.07, 0.22, 27.45], [0.87, 2.73, 27.09], [-4.47, 2.73, 37.74], [-4.72, 9.44, 37.75], [-6.22, 4.49, 37.76], [-2.97, 7.67, 37.84], [-7.67, 4.78, 35.66], [-4.42, 7.95, 35.67], [-5.94, 3.01, 35.66], [-5.18, 5.48, 35.67], [-4.48, 2.72, 33.59], [-4.73, 9.42, 33.59], [-6.22, 4.48, 33.59], [-2.98, 7.66, 33.59], [-7.69, 4.76, 31.5], [-4.44, 7.94, 31.49], [-5.94, 3.02, 31.5], [-5.21, 5.48, 31.52], [-4.48, 2.76, 29.35], [-4.77, 9.39, 29.45], [-6.25, 4.45, 29.44], [-2.99, 7.68, 29.37], [-7.72, 4.67, 27.42], [-4.52, 7.92, 27.3], [-5.97, 2.95, 27.17], [-5.28, 5.36, 27.38], [-5.47, 6.97, 37.74], [-9.71, 8.03, 37.75], [-7.22, 8.73, 37.76], [-7.96, 6.26, 37.84], [-8.67, 9.02, 35.66], [-9.41, 6.54, 35.67], [-6.94, 7.25, 35.66], [-6.18, 9.71, 35.67], [-5.47, 6.95, 33.59], [-9.72, 8.01, 33.59], [-7.22, 8.71, 33.59], [-7.97, 6.25, 33.59], [-8.69, 9.0, 31.48], [-9.42, 6.56, 31.49], [-6.95, 7.27, 31.48], [-6.21, 9.72, 31.5], [-5.5, 6.93, 29.4], [-9.71, 8.06, 29.3], [-7.22, 8.71, 29.36], [-7.98, 6.26, 29.41], [-8.6, 9.13, 27.25], [-9.37, 6.57, 27.31], [-6.97, 7.23, 27.29], [-6.17, 9.75, 27.31], [0.52, 4.14, 37.74], [-3.73, 5.21, 37.75], [-1.23, 5.9, 37.76], [-1.98, 3.44, 37.84], [-2.68, 6.19, 35.66], [-3.42, 3.72, 35.67], [-0.95, 4.42, 35.66], [-0.19, 6.89, 35.67], [0.51, 4.13, 33.59], [-3.73, 5.18, 33.59], [-1.23, 5.89, 33.59], [-1.98, 3.43, 33.59], [-2.69, 6.19, 31.51], [-3.44, 3.71, 31.48], [-0.96, 4.44, 31.49], [-0.19, 6.9, 31.46], [0.53, 4.19, 29.47], [-3.75, 5.22, 29.48], [-1.25, 5.91, 29.4], [-1.99, 3.47, 29.34], [-2.76, 6.11, 27.39], [-3.46, 3.75, 27.24], [-0.89, 4.43, 27.31], [-0.18, 6.91, 27.37]], "largest_force_eV_per_A": 0.016}, "run_times": ["structure search with the learned potential PET-MAD and D3 (176 atoms): 345 s on 16 vCPUs (AMD EPYC).", "r²SCAN+rVV10 potentials and edges of a bulk crystal in our DFT code (2 atoms): 5 s on 16 vCPUs (Intel Xeon).", "HSE06 band edges of a bulk crystal in our DFT code (2 atoms): 6 s on 16 vCPUs (AMD EPYC).", "r²SCAN+rVV10 relaxation of a slab in our DFT code, 3 runs (80 to 176 atoms): 64 to 1,092 s each on 16 vCPUs (AMD EPYC).", "r²SCAN+rVV10 single point of a slab in our DFT code (176 atoms): 789 s on 60 vCPUs (AMD EPYC).", "r²SCAN+rVV10 single point of a slab in our DFT code, 2 runs (80 to 96 atoms): 123 to 243 s each on 16 vCPUs (AMD EPYC)."]}